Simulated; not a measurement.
{"material": "C2/m Ca₃V₂O₈(100) on Pnnm FeSe₂(001)", "family": "junctions of semiconductors and insulators", "design": {"substrate": "FeSe2", "film": "Ca3V2O8", "fit": 1}, "method": "One abrupt interface between two stoichiometric slabs in vacuum, at 0 K, with the film strained to the substrate. Indices are on the axes of each space group's standard setting. Each crystal was relaxed beforehand in r²SCAN+rVV10 in VASP. The learned potential PET-MAD ranked its faces and endings, and with D3 chose the arrangement, and but for magnetic metals and some other magnets set the film's thinning and inner displacements and each slab's far face, which DFT holds as they are. r²SCAN+rVV10 in our DFT code (PAW, 480 eV, dipole correction) relaxed up to 6 Å on each side of the interface, and the same atoms of each slab alone, for up to three pairs of endings. The values are those of the pair with the highest work of separation less the cost of its two cuts, which is the potential's less what the bare slabs gain in DFT. Band edges are those of the unstrained bulk crystals in HSE06, plus any spin–orbit shift, lined up by the atoms' potentials in each slab's middle, and followed to the interface along any field there. The spin–orbit shifts of FeSe₂ are from r²SCAN in VASP.", "check_against_measurements": {"summary": "The valence offsets were compared with published measurements on 103 pairs, whatever face was measured, and the conduction offsets on 40, many of them derived from measured gaps. They were 0.91 and 0.93 eV off (root mean square). Half of the valence offsets were within 0.38 eV, but 19 missed by over 1 eV, and the worst by 3.9 eV. Sorted afterwards, those with a face that is said to be made neutral by a partly filled plane, or with a warning of a field, did no better than predicting no change, and those with a gap of over 6 eV were about 1.2 eV off. The work and the dipole are unchecked. About a fifth of the library was added after this comparison: most of its magnets, ordered alloys and semimetals, every crystal of over 24 atoms, and those with Pr, Nd or a noble gas.", "properties": {"valence offset": {"bar": "missed, with a mean error in a change of 0.92 eV, against a bar of 0.35 and 1.76 for predicting no change", "least_change_taken_as_resolved": "0.95 eV"}, "conduction offset": {"bar": "missed, with a mean error in a change of 0.70 eV, against a bar of 0.35 and 1.42 for predicting no change", "least_change_taken_as_resolved": "0.95 eV"}}}, "known_limit": "Our DFT code often warns that a k-mesh, which is shifted off Γ, lacks the crystal's symmetry. For 107 bulk crystals with that warning, the HSE06 gaps were within 0.1 eV of VASP's. Its effect on the slabs is untested.", "warnings": ["Nothing tests how far the two crystals would react in time, or whether this interface could be grown. Other faces, endings or oxygen contents can give very different values."], "caution": "Some of these results are doubtful; see the notes after them.", "substrate": {"formula": "FeSe2", "space_group": "Pnnm", "lattice_lengths_A": [4.77, 5.745, 3.572], "face": "(001)", "cells_in_the_ending": 1, "outer_planes_before_relaxing": "FeSe₂, FeSe₂ at 1.8 Å", "on_the_relaxed_bare_face": "each element's outermost atom lies at a depth of 0.0 Å for Se and 0.3 Å for Fe", "hse06_gap_eV": 1.55, "r2scan_rvv10_gap_without_spin_orbit_coupling_eV": 0.79, "spin_orbit_coupling_included": true, "bare_ionisation_energy_eV": 5.61, "bare_electron_affinity_eV": 4.06}, "film": {"formula": "Ca3V2O8", "space_group": "C2/m", "lattice_lengths_A": [9.512, 5.483, 7.035], "face": "(100)", "cells_in_the_ending": 1, "outer_planes_before_relaxing": "O, CaO at 0.4 Å, V at 1.2 Å, CaO₂ at 1.9 Å (the cut goes through a plane of O₂, and leaves it partly filled, with O)", "on_the_relaxed_bare_face": "each element's outermost atom lies at a depth of 0.0 Å for O, 0.9 Å for Ca and 1.3 Å for V", "note": "The lattice lengths are the unstrained crystal's, and the bare levels the strained film's.", "hse06_gap_eV": 5.0, "r2scan_rvv10_gap_without_spin_orbit_coupling_eV": 3.83, "spin_orbit_coupling_included": false, "bare_ionisation_energy_eV": 7.48, "bare_electron_affinity_eV": 2.48}, "fit": "2 cells of Ca₃V₂O₈(100) on 3 of FeSe₂(001), with [010] along [010], in 82.2 Å² and 247 atoms; the film is strained by +4.8% and +1.7% in the plane and −3.0% along its normal", "values": {"valence_offset_eV": -3.05, "conduction_offset_eV": 0.41, "work_of_separation_J_per_m2": 1.23, "shortest_distance_across_A": 1.91, "interface_dipole_eV": -1.17, "alignment": "straddling (type I), with the lower conduction edge in FeSe₂ and the higher valence edge in FeSe₂"}, "standard_errors": {}, "definitions": {"valence_offset_eV": "The film's valence edge less the substrate's.", "conduction_offset_eV": "The film's conduction edge less the substrate's.", "work_of_separation_J_per_m2": "The energy to part the interface into two relaxed slabs, with the film still strained.", "shortest_distance_across_A": "The shortest distance between an atom of the substrate and one of the film.", "interface_dipole_eV": "How far joining raises the film's levels against the substrate's, from where a common vacuum level puts them."}, "search": ["the learned potential PET-MAD, with D3's dispersion, relaxed 32 placings, and has a work of separation of 1.23 J/m² for this one", "FeSe₂ ends, before relaxing and in one cell of its face, in FeSe₂, FeSe₂ at 1.8 Å", "Ca₃V₂O₈ ends, before relaxing and in one cell of its face, in O, CaO at 0.4 Å, V at 1.2 Å, CaO₂ at 1.9 Å (the cut goes through a plane of O₂, and leaves it partly filled, with O)"], "other_endings": [], "bonding": "shortest distance across 1.91 Å (O–Fe, the film's atom first); contacts within 1.17 times their covalent radii and 0.7 Å of both atoms' shortest: O–Fe 4.9 per nm² at 1.91–2.04 Å, V–Fe 1.2 per nm² at 2.52 Å, Ca–Se 7.3 per nm² at 2.80–3.43 Å", "structure": {"cell_A": [[0.0, 5.745, 0.0], [-14.311, 0.0, 0.0], [0.0, 0.0, 57.6]], "symbols": "Fe Se Se Fe Se Se Fe Se Se Fe Se Se Fe Se Se Fe Se Se Fe Se Se Fe Se Se Fe Se Se Fe Se Se Fe Se Se Fe Se Se Fe Se Se Fe Se Se Fe Se Se Fe Se Se Fe Se Se Fe Se Se Fe Se Se Fe Se Se Fe Se Se Fe Se Se Fe Se Se Fe Se Se Fe Se Se Fe Se Se Fe Se Se Fe Se Se Fe Se Se Fe Se Se Fe Se Se Fe Se Se Fe Se Se Fe Se Se Fe Se Se Fe Se Se Fe Se Se Fe Se Se Fe Se Se O Ca O V O O Ca O O V O Ca O O Ca O V O O Ca O O V O Ca O O Ca O V O O Ca O O V O Ca O O Ca O V O O Ca O O V O Ca O O Ca O V O O Ca O O V O Ca O O Ca O V O O Ca O O V O Ca O O Ca O V O O Ca O O V O Ca O O Ca O V O O Ca O O V O Ca O O Ca O V O O Ca O O V O Ca O O Ca O V O O Ca O O V O Ca O", "substrate_atoms": 117, "positions_from_the_learned_potential_A": [[-9.54, 5.74, 7.27], [-5.73, 3.68, 6.97], [-8.58, 2.06, 6.98], [-7.15, 2.87, 8.76], [-8.15, 4.96, 8.82], [-6.16, 0.78, 8.83], [-9.54, 5.74, 10.57], [-5.79, 3.62, 10.56], [-8.52, 2.13, 10.56], [-7.16, 2.87, 12.35], [-8.17, 4.99, 12.35], [-6.14, 0.75, 12.35], [-9.54, 0.0, 14.14], [-5.79, 3.62, 14.14], [-8.52, 2.12, 14.14], [-7.16, 2.87, 15.92], [-8.17, 4.99, 15.92], [-6.14, 0.75, 15.92], [-9.54, 0.0, 17.71], [-5.79, 3.62, 17.71], [-8.52, 2.12, 17.71], [-7.16, 2.87, 19.49], [-8.17, 4.99, 19.49], [-6.14, 0.75, 19.49], [-9.54, 0.0, 21.28], [-5.79, 3.62, 21.28], [-8.52, 2.12, 21.28], [-7.16, 2.87, 23.06], [-8.17, 4.99, 23.06], [-6.14, 0.75, 23.06], [-9.54, 0.0, 24.84], [-5.77, 3.61, 24.85], [-8.52, 2.13, 24.86], [-7.13, 2.86, 26.64], [-8.12, 4.99, 26.6], [-6.14, 0.73, 26.61], [-9.56, 0.02, 28.22], [-5.75, 3.57, 28.49], [-8.55, 2.11, 28.38], [-4.77, 5.74, 7.27], [-0.96, 3.68, 6.97], [-3.81, 2.06, 6.98], [-2.38, 2.87, 8.76], [-3.38, 4.96, 8.82], [-1.39, 0.78, 8.83], [-4.77, 5.74, 10.57], [-1.02, 3.62, 10.56], [-3.75, 2.13, 10.56], [-2.39, 2.87, 12.35], [-3.4, 4.99, 12.35], [-1.37, 0.75, 12.35], [-4.77, 0.0, 14.14], [-1.02, 3.62, 14.14], [-3.75, 2.12, 14.14], [-2.39, 2.87, 15.92], [-3.4, 4.99, 15.92], [-1.37, 0.75, 15.92], [-4.77, 0.0, 17.71], [-1.02, 3.62, 17.71], [-3.75, 2.12, 17.71], [-2.39, 2.87, 19.49], [-3.4, 4.99, 19.49], [-1.37, 0.75, 19.49], [-4.77, 0.0, 21.28], [-1.02, 3.62, 21.28], [-3.75, 2.12, 21.28], [-2.39, 2.87, 23.06], [-3.4, 4.99, 23.06], [-1.37, 0.75, 23.06], [-4.76, 5.74, 24.84], [-1.02, 3.63, 24.85], [-3.75, 2.13, 24.83], [-2.39, 2.89, 26.62], [-3.4, 5.0, 26.61], [-1.38, 0.76, 26.65], [-4.77, 5.73, 28.36], [-0.96, 3.63, 28.4], [-3.84, 2.15, 28.3], [-14.31, 5.74, 7.27], [-10.5, 3.68, 6.97], [-13.35, 2.06, 6.98], [-11.92, 2.87, 8.76], [-12.92, 4.96, 8.82], [-10.93, 0.78, 8.83], [-14.31, 5.74, 10.57], [-10.56, 3.62, 10.56], [-13.29, 2.13, 10.56], [-11.93, 2.87, 12.35], [-12.94, 4.99, 12.35], [-10.91, 0.75, 12.35], [0.0, 0.0, 14.14], [-10.56, 3.62, 14.14], [-13.29, 2.12, 14.14], [-11.93, 2.87, 15.92], [-12.94, 4.99, 15.92], [-10.91, 0.75, 15.92], [0.0, 0.0, 17.71], [-10.56, 3.62, 17.71], [-13.29, 2.12, 17.71], [-11.93, 2.87, 19.49], [-12.94, 4.99, 19.49], [-10.91, 0.75, 19.49], [0.0, 0.0, 21.28], [-10.56, 3.62, 21.28], [-13.29, 2.12, 21.28], [-11.93, 2.87, 23.06], [-12.94, 4.99, 23.06], [-10.91, 0.75, 23.06], [-0.0, 0.0, 24.86], [-10.57, 3.62, 24.85], [-13.31, 2.13, 24.86], [-11.95, 2.87, 26.65], [-12.95, 5.0, 26.64], [-10.93, 0.76, 26.6], [-14.27, 5.74, 28.34], [-10.49, 3.63, 28.31], [-13.36, 2.16, 28.5], [-10.87, 0.82, 50.63], [-11.62, 2.8, 49.79], [-8.29, 0.77, 49.81], [-9.84, 0.3, 49.41], [-13.0, 1.51, 48.54], [-13.26, 4.28, 48.75], [-7.96, 2.66, 48.38], [-10.02, 4.32, 48.93], [-10.19, 1.44, 48.1], [-13.29, 5.73, 47.8], [-7.57, 0.16, 46.9], [-11.38, 3.13, 46.74], [-12.03, 5.51, 46.65], [-9.03, 3.07, 46.32], [-9.7, 0.2, 46.08], [-13.46, 2.95, 45.92], [-7.78, 3.02, 45.14], [-11.01, 4.38, 44.61], [-10.98, 1.58, 44.6], [-13.03, 0.12, 44.37], [-7.9, 1.62, 44.13], [-7.94, 4.43, 44.14], [-11.13, 2.99, 43.6], [-12.6, 3.06, 42.76], [-9.21, 0.15, 42.68], [-9.89, 2.95, 42.44], [-6.87, 0.17, 42.17], [-7.55, 2.98, 41.94], [-11.32, 0.09, 41.83], [-12.79, 0.14, 41.01], [-8.86, 1.51, 40.48], [-8.83, 4.45, 40.47], [-10.88, 3.0, 40.24], [-12.9, 4.49, 39.99], [-12.94, 1.55, 40.01], [-8.98, 0.12, 39.47], [-10.44, 0.18, 38.63], [-7.06, 3.03, 38.54], [-7.74, 0.08, 38.3], [-11.87, 3.04, 38.04], [-12.55, 0.11, 37.8], [-9.17, 2.96, 37.7], [-10.64, 3.02, 36.87], [-6.7, 4.38, 36.35], [-6.68, 1.58, 36.33], [-8.73, 0.12, 36.11], [-10.75, 1.62, 35.86], [-10.79, 4.43, 35.88], [-6.84, 2.97, 35.35], [-8.35, 2.94, 34.61], [-12.15, 0.54, 34.35], [-12.75, 2.93, 34.13], [-9.89, 0.02, 33.74], [-10.41, 3.46, 33.85], [-7.16, 0.01, 33.79], [-8.49, 5.74, 32.74], [-12.05, 1.28, 31.95], [-11.59, 4.19, 31.81], [-6.59, 2.94, 31.98], [-8.57, 4.24, 31.88], [-8.4, 1.43, 31.8], [-11.9, 5.65, 30.88], [-13.27, 5.31, 29.94], [-10.13, 2.55, 30.88], [-10.62, 0.43, 29.86], [-3.72, 0.82, 50.63], [-4.47, 2.8, 49.79], [-1.14, 0.77, 49.81], [-2.68, 0.3, 49.41], [-5.85, 1.51, 48.54], [-6.11, 4.28, 48.75], [-0.8, 2.66, 48.38], [-2.86, 4.32, 48.93], [-3.03, 1.44, 48.1], [-6.13, 5.73, 47.8], [-0.41, 0.16, 46.9], [-4.23, 3.13, 46.74], [-4.87, 5.51, 46.65], [-1.87, 3.07, 46.32], [-2.55, 0.2, 46.08], [-6.31, 2.95, 45.92], [-0.63, 3.02, 45.14], [-3.85, 4.38, 44.61], [-3.82, 1.58, 44.6], [-5.88, 0.12, 44.37], [-0.74, 1.62, 44.13], [-0.78, 4.43, 44.14], [-3.98, 2.99, 43.6], [-5.44, 3.06, 42.76], [-2.06, 0.15, 42.68], [-2.74, 2.95, 42.44], [-14.02, 0.17, 42.17], [-0.39, 2.98, 41.94], [-4.16, 0.09, 41.83], [-5.63, 0.14, 41.01], [-1.7, 1.51, 40.48], [-1.67, 4.45, 40.47], [-3.73, 3.0, 40.24], [-5.75, 4.49, 39.99], [-5.79, 1.55, 40.01], [-1.82, 0.12, 39.47], [-3.29, 0.18, 38.63], [-14.22, 3.03, 38.54], [-0.59, 0.08, 38.3], [-4.72, 3.04, 38.04], [-5.4, 0.11, 37.8], [-2.01, 2.96, 37.7], [-3.48, 3.02, 36.87], [-13.86, 4.38, 36.35], [-13.83, 1.58, 36.33], [-1.57, 0.12, 36.11], [-3.6, 1.62, 35.86], [-3.64, 4.43, 35.88], [-13.99, 3.0, 35.35], [-1.17, 3.02, 34.59], [-5.0, 5.51, 34.38], [-5.61, 3.02, 34.13], [-2.71, 0.28, 33.76], [-3.26, 2.61, 33.8], [-14.29, 0.17, 33.75], [-1.33, 0.21, 32.74], [-4.38, 1.76, 31.77], [-4.85, 4.68, 32.06], [-13.76, 3.04, 32.01], [-1.33, 4.48, 31.86], [-1.35, 1.67, 31.8], [-4.67, 0.24, 30.94], [-6.01, 0.46, 29.93], [-2.83, 3.29, 30.71], [-3.44, 5.39, 29.85]], "relaxed_positions_A": [[-9.54, 5.74, 7.27], [-5.73, 3.68, 6.97], [-8.58, 2.06, 6.98], [-7.15, 2.87, 8.76], [-8.15, 4.96, 8.82], [-6.16, 0.78, 8.83], [-9.54, 5.74, 10.57], [-5.79, 3.62, 10.56], [-8.52, 2.13, 10.56], [-7.16, 2.87, 12.35], [-8.17, 4.99, 12.35], [-6.14, 0.75, 12.35], [-9.54, 0.0, 14.14], [-5.79, 3.62, 14.14], [-8.52, 2.12, 14.14], [-7.16, 2.87, 15.92], [-8.17, 4.99, 15.92], [-6.14, 0.75, 15.92], [-9.54, 0.0, 17.71], [-5.79, 3.62, 17.71], [-8.52, 2.12, 17.71], [-7.16, 2.87, 19.49], [-8.17, 4.99, 19.49], [-6.14, 0.75, 19.49], [-9.54, 0.0, 21.28], [-5.79, 3.62, 21.28], [-8.52, 2.12, 21.28], [-7.16, 2.87, 23.06], [-8.17, 4.99, 23.06], [-6.14, 0.75, 23.06], [-9.55, 0.01, 24.84], [-5.78, 3.62, 24.86], [-8.51, 2.13, 24.86], [-7.14, 2.87, 26.65], [-8.13, 5.0, 26.61], [-6.13, 0.74, 26.63], [-9.57, 0.03, 28.25], [-5.75, 3.6, 28.49], [-8.53, 2.12, 28.38], [-4.77, 5.74, 7.27], [-0.96, 3.68, 6.97], [-3.81, 2.06, 6.98], [-2.38, 2.87, 8.76], [-3.38, 4.96, 8.82], [-1.39, 0.78, 8.83], [-4.77, 5.74, 10.57], [-1.02, 3.62, 10.56], [-3.75, 2.13, 10.56], [-2.39, 2.87, 12.35], [-3.4, 4.99, 12.35], [-1.37, 0.75, 12.35], [-4.77, 0.0, 14.14], [-1.02, 3.62, 14.14], [-3.75, 2.12, 14.14], [-2.39, 2.87, 15.92], [-3.4, 4.99, 15.92], [-1.37, 0.75, 15.92], [-4.77, 0.0, 17.71], [-1.02, 3.62, 17.71], [-3.75, 2.12, 17.71], [-2.39, 2.87, 19.49], [-3.4, 4.99, 19.49], [-1.37, 0.75, 19.49], [-4.77, 0.0, 21.28], [-1.02, 3.62, 21.28], [-3.75, 2.12, 21.28], [-2.39, 2.87, 23.06], [-3.4, 4.99, 23.06], [-1.37, 0.75, 23.06], [-4.76, 5.75, 24.84], [-1.02, 3.63, 24.85], [-3.75, 2.13, 24.84], [-2.38, 2.89, 26.61], [-3.4, 5.01, 26.62], [-1.37, 0.76, 26.64], [-4.77, 5.74, 28.36], [-0.98, 3.64, 28.4], [-3.83, 2.14, 28.31], [-14.31, 5.74, 7.27], [-10.5, 3.68, 6.97], [-13.35, 2.06, 6.98], [-11.92, 2.87, 8.76], [-12.92, 4.96, 8.82], [-10.93, 0.78, 8.83], [-14.31, 5.74, 10.57], [-10.56, 3.62, 10.56], [-13.29, 2.13, 10.56], [-11.93, 2.87, 12.35], [-12.94, 4.99, 12.35], [-10.91, 0.75, 12.35], [0.0, 0.0, 14.14], [-10.56, 3.62, 14.14], [-13.29, 2.12, 14.14], [-11.93, 2.87, 15.92], [-12.94, 4.99, 15.92], [-10.91, 0.75, 15.92], [0.0, 0.0, 17.71], [-10.56, 3.62, 17.71], [-13.29, 2.12, 17.71], [-11.93, 2.87, 19.49], [-12.94, 4.99, 19.49], [-10.91, 0.75, 19.49], [0.0, 0.0, 21.28], [-10.56, 3.62, 21.28], [-13.29, 2.12, 21.28], [-11.93, 2.87, 23.06], [-12.94, 4.99, 23.06], [-10.91, 0.75, 23.06], [0.0, 0.0, 24.85], [-10.57, 3.62, 24.85], [-13.3, 2.13, 24.86], [-11.94, 2.88, 26.65], [-12.96, 5.0, 26.62], [-10.92, 0.77, 26.59], [-14.26, 5.74, 28.34], [-10.5, 3.64, 28.31], [-13.34, 2.16, 28.52], [-10.9, 0.76, 50.57], [-11.65, 2.74, 49.73], [-8.32, 0.72, 49.75], [-9.86, 0.25, 49.36], [-13.03, 1.46, 48.49], [-13.29, 4.22, 48.7], [-7.98, 2.6, 48.32], [-10.04, 4.27, 48.88], [-10.22, 1.39, 48.04], [-13.31, 5.67, 47.74], [-7.59, 0.11, 46.85], [-11.41, 3.08, 46.68], [-12.05, 5.46, 46.59], [-9.05, 3.02, 46.26], [-9.73, 0.14, 46.03], [-13.49, 2.9, 45.87], [-7.81, 2.96, 45.08], [-11.03, 4.33, 44.56], [-11.01, 1.53, 44.54], [-13.06, 0.07, 44.32], [-7.93, 1.57, 44.07], [-7.97, 4.37, 44.09], [-11.16, 2.94, 43.55], [-12.62, 3.0, 42.71], [-9.24, 0.1, 42.62], [-9.92, 2.9, 42.38], [-6.89, 0.12, 42.12], [-7.57, 2.93, 41.88], [-11.34, 0.03, 41.78], [-12.81, 0.09, 40.95], [-8.88, 1.46, 40.42], [-8.85, 4.4, 40.41], [-10.91, 2.94, 40.18], [-12.93, 4.44, 39.94], [-12.97, 1.5, 39.96], [-9.0, 0.06, 39.41], [-10.47, 0.13, 38.58], [-7.09, 2.97, 38.49], [-7.77, 0.03, 38.25], [-11.9, 2.99, 37.98], [-12.58, 0.06, 37.75], [-9.19, 2.91, 37.65], [-10.66, 2.96, 36.82], [-6.73, 4.33, 36.29], [-6.7, 1.53, 36.28], [-8.76, 0.07, 36.05], [-10.78, 1.57, 35.81], [-10.82, 4.37, 35.82], [-6.88, 2.92, 35.29], [-8.41, 2.89, 34.62], [-12.17, 0.51, 34.26], [-12.81, 2.88, 34.05], [-9.91, -0.05, 33.69], [-10.44, 3.41, 33.78], [-7.21, -0.02, 33.83], [-8.48, 5.68, 32.72], [-12.02, 1.2, 31.94], [-11.56, 4.11, 31.76], [-6.53, 2.87, 31.75], [-8.52, 4.19, 31.86], [-8.38, 1.36, 31.78], [-11.87, 5.59, 30.84], [-13.26, 5.29, 29.94], [-10.1, 2.46, 30.81], [-10.61, 0.4, 29.82], [-3.74, 0.76, 50.57], [-4.49, 2.74, 49.73], [-1.16, 0.72, 49.75], [-2.71, 0.25, 49.36], [-5.87, 1.46, 48.49], [-6.13, 4.22, 48.7], [-0.83, 2.6, 48.32], [-2.89, 4.27, 48.88], [-3.06, 1.39, 48.04], [-6.16, 5.67, 47.74], [-0.44, 0.11, 46.85], [-4.25, 3.08, 46.68], [-4.9, 5.46, 46.59], [-1.9, 3.02, 46.26], [-2.57, 0.14, 46.03], [-6.33, 2.9, 45.87], [-0.65, 2.96, 45.08], [-3.88, 4.33, 44.56], [-3.85, 1.53, 44.54], [-5.9, 0.07, 44.32], [-0.77, 1.57, 44.07], [-0.81, 4.37, 44.09], [-4.0, 2.94, 43.55], [-5.46, 3.0, 42.71], [-2.08, 0.1, 42.62], [-2.76, 2.9, 42.38], [-14.05, 0.12, 42.12], [-0.42, 2.93, 41.88], [-4.19, 0.03, 41.78], [-5.66, 0.09, 40.95], [-1.73, 1.46, 40.42], [-1.7, 4.4, 40.41], [-3.75, 2.94, 40.18], [-5.77, 4.44, 39.94], [-5.81, 1.5, 39.96], [-1.85, 0.06, 39.41], [-3.31, 0.13, 38.58], [-14.24, 2.97, 38.49], [-0.61, 0.03, 38.25], [-4.74, 2.99, 37.98], [-5.42, 0.06, 37.75], [-2.04, 2.91, 37.65], [-3.51, 2.96, 36.82], [-13.89, 4.33, 36.29], [-13.86, 1.53, 36.28], [-1.6, 0.07, 36.05], [-3.62, 1.57, 35.81], [-3.66, 4.37, 35.82], [-14.03, 2.95, 35.29], [-1.24, 2.96, 34.59], [-5.03, 5.4, 34.26], [-5.67, 2.98, 34.04], [-2.74, 0.21, 33.7], [-3.29, 2.52, 33.74], [-14.34, 0.12, 33.8], [-1.32, 0.15, 32.72], [-4.35, 1.72, 31.74], [-4.86, 4.64, 31.98], [-13.7, 2.97, 31.82], [-1.27, 4.43, 31.84], [-1.31, 1.6, 31.79], [-4.64, 0.22, 30.87], [-6.0, 0.52, 29.91], [-2.82, 3.28, 30.69], [-3.42, 5.35, 29.81]], "largest_force_eV_per_A": 0.071}, "notes_on_the_results": {"warnings": ["Alone, the slab of FeSe₂ has states deep in its gap, as a face that isn't fully reconstructed does. Its bare levels, the dipole and the work may therefore be far from a real surface's, and so may the line-up where the crystals hardly bond.", "Ca₃V₂O₈'s bare levels, and so the dipole, are those of its partly filled plane, and may be far from a real surface's. So may the line-up, where the crystals hardly bond.", "The joined cell has next to no gap in r²SCAN, so the offsets depend on how the states there are filled.", "Alone, the slab of Ca₃V₂O₈ has rearranged, moving an atom of O by 1.4 Å. Its bare levels are that slab's, and the work is measured against it.", "The comparison with measurements had no search of the whole zone, and took every spin–orbit shift from r²SCAN, so it doesn't test how the edges of FeSe₂ are found here."]}, "run_times": ["structure search with the learned potential PET-MAD and D3 (247 atoms): 1,160 s on 16 vCPUs (AMD EPYC).", "r²SCAN+rVV10 potentials and edges of a bulk crystal in our DFT code, 2 runs (6 to 13 atoms): 6 s each on 16 vCPUs (AMD EPYC).", "HSE06 band edges of a bulk crystal in our DFT code, 2 runs (6 to 13 atoms): 10 to 12 s each on 16 vCPUs (AMD EPYC).", "r²SCAN+rVV10 relaxation of a slab in our DFT code, 3 runs (117 to 247 atoms): 183 to 3,481 s each on 16 vCPUs (AMD EPYC).", "r²SCAN+rVV10 single point of a slab in our DFT code, 3 runs (117 to 247 atoms): 118 to 641 s each on 16 vCPUs (AMD EPYC, Intel Xeon).", "HSE06 band edges of FeSe₂, at listed points and over the zone, in our DFT code (6 atoms): 11 s on 16 vCPUs (AMD EPYC).", "HSE06 band edges of Ca₃V₂O₈, at listed points and over the zone, in our DFT code (13 atoms): 19 s on 16 vCPUs (AMD EPYC)."]}